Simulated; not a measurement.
{"property": "segregation of a dopant, solute or vacancy to a planar fault", "host": "Ag", "host_structure": "fcc", "fault": "top of the slip by 1/6[1 1 -2] on (1 1 1)", "guest": "Zr on a site of Ag", "series": ["Guests on sites of Ag at the top of the slip by 1/6[1 1 -2] on (1 1 1) in fcc Ag"], "definition": "A segregation energy is that of the cell with the guest at a site, less that with it at the reference, 10.7 Å from the fault's middle. A negative one means that the fault binds the guest. The crystal has slipped by 0.52 of the vector, where its energy is highest, so a negative one lowers the barrier to slip.", "method": "r²SCAN, with plane waves and PAW, in a fixed periodic cell of 108 sites, in which the faults lie 21 Å apart and the guest 10.1 Å from its images. The learned potential PET-MAD, which knows no charge, relaxed 15 starts, with the guest or its neighbours pushed off each site. r²SCAN relaxed every atom, from each ideal site, keeping each start's symmetry, with each atomic plane's centre held sideways. The plane waves faded out smoothly about a cutoff of 420 eV, with Gaussian smearing of 0.2 eV, and energies are taken to zero width. It was relaxed on 4×4×1 k-points, and its energy is on 6×6×2. The DFT code's search for lower electronic states ran on each final structure, on the coarser mesh, and included magnetic ones. PBEsol and RPBE repeated the main sites as single points on r²SCAN's structures, at 330 and 330 eV. The structures were scaled by 0.988 for PBEsol and 1.026 for RPBE, which brings the pure host to that functional's own volume. There is no spin–orbit coupling, and no vibration or temperature. Neighbours are listed out to 3.54 Å, or to 1.22 times the nearest one's distance if that is more.", "known_errors": "These segregation energies haven't been checked against measurements. Wider or longer cells, or denser k-meshes, moved the energies of ten substitutional solutes in nonmagnetic elemental metals by 0.005 eV (5%) on average, and at most by 0.02. Larger cells weren't tried in compounds. A search with three times the starts and no symmetry changed one of 13 cases drawn at random, none of them an interstitial, by over 0.01 eV. That was Ni in TiN, by 0.06, which can leave its site in several directions. A metal's expansion is an estimate, corrected by the finer mesh's stress and a guessed stiffness, and can differ by 0.05 Å from its relaxed structure's.", "segregation_energy_on_the_site_nearest_the_fault's_middle_eV": {"r2SCAN": 0.003, "PBEsol": 0.003, "RPBE": 0.013}, "agreement": "A method is within 0.01 of zero, so the sign is unsure. They span 0.01, or 158% of their mean size.", "lowest_site_near_the_fault": {"height_ang": -3.59, "segregation_energy_eV": {"r2SCAN": 0.002, "PBEsol": 0.006, "RPBE": 0.0}}, "sites": [{"height_ang": -1.22, "segregation_energy_eV": {"r2SCAN": 0.003, "PBEsol": 0.003, "RPBE": 0.013}, "r2SCAN": {"without_the_guest": {"neighbours_ang": "2 Ag at 2.839, 9 Ag at 2.904, 1 Ag at 3.479, 1 Ag at 3.527", "bader_charge_e": 0.0}, "neighbours_ang": "2 Ag at 2.873, 2 Ag at 2.916, 2 Ag at 2.930, 2 Ag at 2.940, 2 Ag at 2.958, 1 Ag at 2.966, 1 Ag at 3.408, 1 Ag at 3.435", "move_off_the_site_ang": 0.05, "bader_charge_e": 1.58, "segregation_on_the_coarser_mesh_eV": -0.006}}, {"height_ang": -3.59, "segregation_energy_eV": {"r2SCAN": 0.002, "PBEsol": 0.006, "RPBE": 0.0}, "r2SCAN": {"without_the_guest": {"neighbours_ang": "12 Ag at 2.903", "bader_charge_e": 0.0}, "neighbours_ang": "6 Ag at 2.924, 5 Ag at 2.935, 1 Ag at 2.938", "move_off_the_site_ang": 0.01, "bader_charge_e": 1.59, "segregation_on_the_coarser_mesh_eV": 0.002}}, {"height_ang": -5.96, "segregation_energy_eV": {"r2SCAN": 0.005}, "r2SCAN": {"without_the_guest": {"neighbours_ang": "12 Ag at 2.903", "bader_charge_e": 0.0}, "neighbours_ang": "6 Ag at 2.924, 6 Ag at 2.933", "move_off_the_site_ang": 0.0, "bader_charge_e": 1.58, "segregation_on_the_coarser_mesh_eV": 0.013}}, {"height_ang": -8.33, "segregation_energy_eV": {"r2SCAN": 0.003}, "r2SCAN": {"without_the_guest": {"neighbours_ang": "12 Ag at 2.903", "bader_charge_e": 0.0}, "neighbours_ang": "6 Ag at 2.924, 6 Ag at 2.933", "move_off_the_site_ang": 0.0, "bader_charge_e": 1.58, "segregation_on_the_coarser_mesh_eV": 0.005}}, {"height_ang": -10.7, "role": "the reference", "stands_at_eV": 0.0, "r2SCAN": {"without_the_guest": {"neighbours_ang": "12 Ag at 2.903", "bader_charge_e": 0.0}, "neighbours_ang": "6 Ag at 2.924, 6 Ag at 2.933", "move_off_the_site_ang": 0.0, "bader_charge_e": 1.58}}], "change_in_the_fault's_energy_for_each_percent_of_those_sites_mJ_per_m2": {"about": "It's an estimate for dilute guests spread at random, with no segregation. One part sums the energies on the 6 atomic planes of Ag nearest the fault, and is uncertain by about 0.7, from the reference alone. The other is from the fault's own stress, as each per cent changes the lattice by +0.092%, taken as alike along all axes.", "r2SCAN": 1.1, "its_parts": {"from_the_sites": 0.5, "from_the_lattice": 0.7}}, "relaxation_volume_at_the_reference_from_the_cell's_pressure_r2SCAN_ang3": 4.8, "clean_fault_r2SCAN": {"energy_mJ_per_m2": 103, "expansion_along_the_normal_ang": 0.07, "volume_for_each_site_ang3": 17.36}, "perfect_crystal_r2SCAN": {"space_group": "Fm-3m (225)", "unstrained_cell_to_which_the_indices_refer": {"a_ang": 4.105, "b_ang": 4.105, "c_ang": 4.105, "alpha": 90.0, "beta": 90.0, "gamma": 90.0}, "bulk_modulus_at_fixed_shape_and_sites_GPa": 103}, "structures_r2SCAN": {"about": "The atoms are those nearest the guest, in Å from it, with z along the fault's normal.", "cell_ang": [[8.708, -5.028, 0.0], [0.0, 10.055, 0.0], [0.755, 0.436, 21.407]], "at_a_height_of_-1.22_ang": ["Zr 0.000 0.000 0.000", "Ag 0.763 -1.278 2.458", "Ag -0.725 1.300 2.458", "Ag 1.456 -2.527 -0.029", "Ag -1.460 2.524 -0.029", "Ag 1.455 2.542 -0.064", "Ag 2.929 -0.011 -0.064", "Ag -1.478 -2.540 -0.064", "Ag -2.939 -0.009 -0.064", "Ag 1.452 -0.849 -2.434", "Ag -0.009 1.682 -2.434", "Ag -1.464 -0.845 -2.438", "Ag -2.125 -1.227 2.365", "Ag 2.163 1.249 2.358", "Ag 2.886 1.666 -2.426", "Ag -0.003 -3.344 -2.418", "Ag -2.897 1.669 -2.418", "Ag -0.691 -3.752 2.393", "Ag -3.595 1.277 2.393", "Ag 3.647 -1.249 2.396", "Ag 0.742 3.783 2.396", "Ag -0.707 -0.408 4.782", "Ag 2.214 -3.779 2.404", "Ag -2.165 3.807 2.404", "Ag 4.340 2.505 -0.056", "Ag -0.008 5.028 -0.050", "Ag 4.351 -2.521 -0.050", "Ag 2.906 -3.357 -2.426", "Ag -1.454 4.195 -2.426", "Ag -4.372 -0.849 -2.435"], "at_the_reference": ["Zr 0.000 0.000 0.000", "Ag 1.462 2.532 0.000", "Ag 2.924 0.000 0.000", "Ag -1.462 -2.532 0.000", "Ag 1.462 -2.532 0.000", "Ag -2.924 0.000 0.000", "Ag -1.462 2.532 0.000", "Ag 1.464 0.845 2.397", "Ag -1.464 -0.845 -2.397", "Ag 0.000 -1.693 2.395", "Ag 1.466 -0.846 -2.395", "Ag -1.466 0.846 2.395", "Ag 0.000 1.693 -2.395", "Ag 2.896 1.672 -2.374", "Ag -2.896 -1.672 2.374", "Ag 0.000 -3.345 -2.373", "Ag 2.897 -1.672 2.373", "Ag -2.897 1.672 -2.373", "Ag 0.000 3.345 2.373", "Ag 4.354 2.514 0.000", "Ag 0.000 5.028 0.000", "Ag -4.354 2.514 0.000", "Ag 2.910 3.356 2.378", "Ag -4.361 -0.843 -2.378", "Ag 4.361 0.843 2.378", "Ag -2.910 -3.356 -2.378", "Ag 1.452 -0.839 4.752", "Ag 0.001 -1.677 -4.752", "Ag 1.451 -4.199 2.379", "Ag 2.911 -3.357 -2.379"]}, "run_times": ["r²SCAN relaxation of the perfect crystal, in the DFT code (1 atoms): 11 s on 8 vCPUs (AMD EPYC).", "r²SCAN single points of the perfect crystal, in the DFT code (9 atoms): 43 s on 8 vCPUs (AMD EPYC).", "r²SCAN relaxations and single points along a slip, in the DFT code, 2 runs (9 atoms): 97 to 761 s each on 16 vCPUs (AMD EPYC).", "a search of a guest's sites and forms on the learned potential PET-MAD (108 atoms): 61 s on 16 vCPUs (AMD EPYC).", "r²SCAN runs of the wide cell without a guest, in the DFT code, 2 runs (108 atoms): 96 to 490 s each on 16 vCPUs (AMD EPYC, AMD EPYC 9755).", "r²SCAN relaxation and single point of a guest at one site, in the DFT code, 5 runs (108 atoms): 1,189 to 2,502 s each on 16 vCPUs (AMD EPYC 9755, Intel Xeon 6975P-C).", "PBEsol search for the perfect crystal's volume, in the DFT code (1 atoms): 5 s on 8 vCPUs (AMD EPYC).", "PBEsol single points on r²SCAN's structures, in the DFT code, 3 runs (108 atoms): 229 to 613 s each on 16 vCPUs (AMD EPYC, AMD EPYC 9755, Intel Xeon 6975P-C).", "RPBE search for the perfect crystal's volume, in the DFT code (1 atoms): 6 s on 8 vCPUs (AMD EPYC).", "RPBE single points on r²SCAN's structures, in the DFT code, 3 runs (108 atoms): 613 to 772 s each on 16 vCPUs (AMD EPYC 9755, Intel Xeon)."]}